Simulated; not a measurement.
{"formula": "RaN2", "space_group": "C2/c", "property": "magnetic ground state among collinear orders", "method": {"name": "r²SCAN", "program": "dft", "known_error": "On metals with no moment on V to Ni or in an f shell in our tests, it told rightly whether a magnet has a net moment or is an antiferromagnet in 4 of 7, gave moments to 7 of 18 that have no magnetic order, and made weak magnets' moments several times too large."}, "notes": ["The moments are spins alone, and a site's is that within a sphere whose radius is about 0.4 of its atom's shortest bond.", "The values with spin–orbit coupling rest on a further run, with no atom moved and the spins started along c. All the others leave it out.", "Nearly all the compounds of Ra from which the hull is built are copies of like elements' compounds, so a missing competing phase is likelier than usual."], "caution": "Some of these results are doubtful; see the notes after them.", "structure": {"cell": {"a": 7.377, "b": 4.533, "c": 7.558, "beta": 105.34}, "sites": [["Ra", "4e", 0, 0.1993, 0.25], ["N", "8f", 0.204, 0.3526, 0.9563]], "relaxed_in": "r²SCAN", "starting_structure": "a guess, made by putting other elements into another crystal's structure, with its cell estimated from like compounds, by learned potentials and a fit to DFT's volumes"}, "values": {"magnetic_order": "antiferromagnetic", "kind_of_order_is_decided_in_this_method": true, "net_moment_μB_per_formula_unit": 0.0, "site_moments_μB": {"N": [0.23, -0.23, 0.15, -0.15]}, "with_spin_orbit": {"sizes_of_spin_moments_μB": {"N": 0.2}}, "without_it_on_the_same_k_points": {"sizes_of_spin_moments_μB": {"N": 0.2}}, "list_of_orders": [{"order": "the ground state's order (spins opposed in half of the N–N pairs at 3.49 Å and all at 3.72 Å)", "energy_meV_per_magnetic_atom": -42}, {"order": "spins opposed in all of the N–N pairs at 3.49 Å and all at 3.72 Å", "energy_meV_per_magnetic_atom": -24}, {"order": "spins opposed in all of the N–N pairs at 3.49 Å and none at 3.72 Å", "energy_meV_per_magnetic_atom": -19.1}, {"order": "no moments", "energy_meV_per_magnetic_atom": 0}]}, "ground_state": {"method": "r²SCAN", "program": "dft", "energy_above_hull_meV_per_atom": 0}, "notes_on_the_results": {"notes": ["By their coarse meshes of k-points, the list's energies can be several meV off.", "Spins are parallel out to 1.24 Å, and opposed in half of the N–N pairs at 3.51 Å and in all at 3.69 Å. Only some starts reach its moments, and DFT often gives such a metal moments that the real one lacks, so this one's may not be real.", "This is the lowest state found from seven collinear starts. The list's distances and energies, per N, are from rougher runs with fewer k-points, on the structure relaxed from parallel spins. With the two compared states relaxed and with the full k-points, this state lies 46 meV per N below the state without moments.", "In its magnetic order, a distortion strains the crystal by up to 0.5%, which is averaged out in the structure that is given."]}}